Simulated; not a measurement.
{"formula": "Ca3Ir8B6", "space_group": "Fmmm", "property": "plasma frequency and Fermi velocity", "method": {"name": "r²SCAN", "program": "The DFT code and BoltzTraP2 26.3.1", "known_error": "In our tests on 28 metals, its plasma frequencies missed the measured ones by 13% in the median and were mostly too high, most of all in the magnets Fe and FeSn, at 1.7 and 2.6 times the measured."}, "notes": ["BoltzTraP2 interpolated the bands from 1066 irreducible k-points. The sums over the Fermi surface are at 300 K, without spin–orbit coupling. The plasma frequency is Drude's, unscreened. All electrons are taken to have one mean free path λ, which isn't calculated. Correlations that make electrons heavier are left out."], "structure": {"cell": {"a": 5.536, "b": 9.766, "c": 17.113}, "sites": [["Ca", "4a", 0, 0, 0], ["Ca", "8i", 0, 0, 0.1791], ["Ir", "8f", 0.25, 0.25, 0.25], ["Ir", "8i", 0, 0, 0.4139], ["Ir", "16j", 0.25, 0.25, 0.0848], ["B", "8h", 0, 0.3318, 0], ["B", "16m", 0, 0.1572, 0.3275]], "relaxed_in": "r²SCAN", "starting_structure": "a guess, made by putting other elements into another crystal's structure, and relaxing or resizing it with learned potentials"}, "values": {"plasma_frequency_eV": 3.09, "rms_fermi_velocity_1e5_m_per_s": 5.13, "resistivity_times_mean_free_path_1e-16_ohm_m2": 27.4, "lowest_plasma_frequency_eV": 2.75, "highest_plasma_frequency_eV": 3.43, "resistivity_times_mean_free_path_along_best_axis_1e-16_ohm_m2": 22.5, "resistivity_times_mean_free_path_along_worst_axis_1e-16_ohm_m2": 32.7}, "ground_state": {"method": "r²SCAN", "program": "dft", "energy_above_hull_meV_per_atom": 0, "magnetic_order": "none"}, "notes_on_the_results": {"notes": ["The plasma frequency is 3.43 eV along a, 3.07 along b and 2.75 along c, with a root mean square of 3.09. On their own k-mesh, these sums have 0.19 states per eV and atom at the Fermi level.", "The resistivity times λ is 22.5 × 10⁻¹⁶ Ω m² along a, 28.9 along b and 32.7 along c, with a harmonic mean of 27.4."]}, "run_times": {"this_property": ["r²SCAN single point with band energies, 7 runs (17 atoms, 192 k-points): from 14 s (bands at 70 k-points) to 54 s (bands at 1,066 k-points) on 16 vCPUs (AMD EPYC), summing to 3.1 min.", "BoltzTraP2, band interpolation and Boltzmann transport, 4 runs (17 atoms, 5 bands): from 4 s (70 irreducible k-points) to 9 s (1,066 irreducible k-points) on 4 vCPUs (AMD EPYC), summing to 23 s.", "Together these used 52 vCPU-minutes."]}}